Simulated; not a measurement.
{"series": "Wet etching by water, helped by H₃PO₄, with 3 further water molecules: MH₂(OH)–M′H₃", "what_changes": "the elements M and M′", "about": "These values are gathered from the members' own records, and the series may have further members that aren't given here. A pair of members is compared in the methods that have both. The methods disagree on it if two put it in opposite orders, each by more than any stated margin, and it's otherwise too close to tell if one is within that margin. Signs are counted likewise. A percentage is null where the mean size is within the margin. Agreement between methods doesn't show that they're right.", "quantities": [{"quantity": "the free-energy barrier at 25 °C, in kJ/mol, as the largest rise from the separate reactants, their complex or an intermediate", "methods_and_checks": ["Each cluster is a free molecule, whose name gives the bond that breaks after a dash, or as atoms 1 and 2 of its SMILES, and one step's rate isn't a film's etch rate. The functionals' values are def2-TZVPD single points by PySCF 2.15.1, in SMD water unless another continuum is named, on B3LYP-D4's structures, which a learned potential proposed, and with B3LYP-D4's vibrations. Any CCSD(T) is Psi4 1.11's DLPNO, with MP2's correction to the basis limit and ωB97M-V's solvation. The separate reactants are the cluster alone, and the etchant with its waters, each at 1 mol/L but for water, which is pure. Every method's barrier is along the path whose top is the lowest found by ωB97M-V, though it may start from a minimum beside that path, and every method's highest free energy is on that same path, which needn't be the lowest by the other methods. These calculations missed their check against measurements. ωB97M-V's barriers are 13 kJ/mol (17%) off on average for molecules in water, and order 49 of 53 clearly different pairs rightly, but its differences are about as far off as the measured ones are large. Against films' etch rates it's 27 kJ/mol (30%) off for Si, Ge and their compounds, and 44 (54%) too low for metals' oxides. It orders only 24 of 35 clear pairs of films rightly, and wrongly makes nitride faster than silica in dilute HF, and Ge slower than Si in H₂O₂.", "Water's own path also runs in such a bath, so a barrier above water's doesn't mean that this etchant slows the step."], "members": [{"member": "SiH₂(OH)–SiH₃", "note": "Direct.", "ωB97M-V": 114.4, "PBE0-D3(BJ)": 110.4, "r²SCAN-D4": 110.7, "LC-ωPBE-D3(BJ)": 129.0, "ωB97M-V in C-PCM": 118.5}, {"member": "SiH₂(OH)–GeH₃", "note": "Direct.", "ωB97M-V": 98.2, "PBE0-D3(BJ)": 97.0, "r²SCAN-D4": 92.9, "LC-ωPBE-D3(BJ)": 114.4, "ωB97M-V in C-PCM": 106.4}, {"member": "GeH₂(OH)–SiH₃", "note": "Direct.", "ωB97M-V": 171.8, "PBE0-D3(BJ)": 161.9, "r²SCAN-D4": 160.0, "LC-ωPBE-D3(BJ)": 178.6, "ωB97M-V in C-PCM": 188.3}, {"member": "GeH₂(OH)–GeH₃", "note": "Direct.", "ωB97M-V": 154.5, "PBE0-D3(BJ)": 149.1, "r²SCAN-D4": 145.4, "LC-ωPBE-D3(BJ)": 166.9, "ωB97M-V in C-PCM": 164.5}], "agreement": {"margin": 4.0, "all methods": {"on_each_member's_sign": {"agree": 4, "disagree": 0}, "on_each_pair's_order": {"agree": 6, "disagree": 0}}, "PBE0-D3(BJ) against ωB97M-V": {"on_each_member's_sign": {"agree": 4, "disagree": 0}, "on_each_pair's_order": {"agree": 6, "disagree": 0}, "mean_difference": -5.13, "mean_absolute_difference_as_percent_of_the_mean_size": 3.8, "mean_absolute_difference_in_changes_between_members_as_percent_of_their_mean_size": 10.5}, "r²SCAN-D4 against ωB97M-V": {"on_each_member's_sign": {"agree": 4, "disagree": 0}, "on_each_pair's_order": {"agree": 6, "disagree": 0}, "mean_difference": -7.48, "mean_absolute_difference_as_percent_of_the_mean_size": 5.5, "mean_absolute_difference_in_changes_between_members_as_percent_of_their_mean_size": 10.8}, "LC-ωPBE-D3(BJ) against ωB97M-V": {"on_each_member's_sign": {"agree": 4, "disagree": 0}, "on_each_pair's_order": {"agree": 6, "disagree": 0}, "mean_difference": 12.5, "mean_absolute_difference_as_percent_of_the_mean_size": 9.3, "mean_absolute_difference_in_changes_between_members_as_percent_of_their_mean_size": 11.7}, "ωB97M-V in C-PCM against ωB97M-V": {"on_each_member's_sign": {"agree": 4, "disagree": 0}, "on_each_pair's_order": {"agree": 6, "disagree": 0}, "mean_difference": 9.7, "mean_absolute_difference_as_percent_of_the_mean_size": 7.2, "mean_absolute_difference_in_changes_between_members_as_percent_of_their_mean_size": 14.9}}}, {"quantity": "the path's highest free energy above the separate reactants at 25 °C, in kJ/mol", "methods_and_checks": ["Each cluster is a free molecule, whose name gives the bond that breaks after a dash, or as atoms 1 and 2 of its SMILES, and one step's rate isn't a film's etch rate. The functionals' values are def2-TZVPD single points by PySCF 2.15.1, in SMD water unless another continuum is named, on B3LYP-D4's structures, which a learned potential proposed, and with B3LYP-D4's vibrations. Any CCSD(T) is Psi4 1.11's DLPNO, with MP2's correction to the basis limit and ωB97M-V's solvation. The separate reactants are the cluster alone, and the etchant with its waters, each at 1 mol/L but for water, which is pure. Every method's barrier is along the path whose top is the lowest found by ωB97M-V, though it may start from a minimum beside that path, and every method's highest free energy is on that same path, which needn't be the lowest by the other methods. These calculations missed their check against measurements. ωB97M-V's barriers are 13 kJ/mol (17%) off on average for molecules in water, and order 49 of 53 clearly different pairs rightly, but its differences are about as far off as the measured ones are large. Against films' etch rates it's 27 kJ/mol (30%) off for Si, Ge and their compounds, and 44 (54%) too low for metals' oxides. It orders only 24 of 35 clear pairs of films rightly, and wrongly makes nitride faster than silica in dilute HF, and Ge slower than Si in H₂O₂.", "Water's own path also runs in such a bath, so a barrier above water's doesn't mean that this etchant slows the step."], "members": [{"member": "SiH₂(OH)–SiH₃", "ωB97M-V": 114.4, "PBE0-D3(BJ)": 110.4, "r²SCAN-D4": 110.7, "LC-ωPBE-D3(BJ)": 129.0, "ωB97M-V in C-PCM": 118.5}, {"member": "SiH₂(OH)–GeH₃", "ωB97M-V": 98.2, "PBE0-D3(BJ)": 97.0, "r²SCAN-D4": 92.9, "LC-ωPBE-D3(BJ)": 114.4, "ωB97M-V in C-PCM": 106.4}, {"member": "GeH₂(OH)–SiH₃", "ωB97M-V": 171.8, "PBE0-D3(BJ)": 161.9, "r²SCAN-D4": 160.0, "LC-ωPBE-D3(BJ)": 178.6, "ωB97M-V in C-PCM": 188.3}, {"member": "GeH₂(OH)–GeH₃", "ωB97M-V": 154.5, "PBE0-D3(BJ)": 149.1, "r²SCAN-D4": 145.4, "LC-ωPBE-D3(BJ)": 166.9, "ωB97M-V in C-PCM": 164.5}], "agreement": {"margin": 4.0, "all methods": {"on_each_member's_sign": {"agree": 4, "disagree": 0}, "on_each_pair's_order": {"agree": 6, "disagree": 0}}, "PBE0-D3(BJ) against ωB97M-V": {"on_each_member's_sign": {"agree": 4, "disagree": 0}, "on_each_pair's_order": {"agree": 6, "disagree": 0}, "mean_difference": -5.13, "mean_absolute_difference_as_percent_of_the_mean_size": 3.8, "mean_absolute_difference_in_changes_between_members_as_percent_of_their_mean_size": 10.5}, "r²SCAN-D4 against ωB97M-V": {"on_each_member's_sign": {"agree": 4, "disagree": 0}, "on_each_pair's_order": {"agree": 6, "disagree": 0}, "mean_difference": -7.48, "mean_absolute_difference_as_percent_of_the_mean_size": 5.5, "mean_absolute_difference_in_changes_between_members_as_percent_of_their_mean_size": 10.8}, "LC-ωPBE-D3(BJ) against ωB97M-V": {"on_each_member's_sign": {"agree": 4, "disagree": 0}, "on_each_pair's_order": {"agree": 6, "disagree": 0}, "mean_difference": 12.5, "mean_absolute_difference_as_percent_of_the_mean_size": 9.3, "mean_absolute_difference_in_changes_between_members_as_percent_of_their_mean_size": 11.7}, "ωB97M-V in C-PCM against ωB97M-V": {"on_each_member's_sign": {"agree": 4, "disagree": 0}, "on_each_pair's_order": {"agree": 6, "disagree": 0}, "mean_difference": 9.7, "mean_absolute_difference_as_percent_of_the_mean_size": 7.2, "mean_absolute_difference_in_changes_between_members_as_percent_of_their_mean_size": 14.9}}}]}